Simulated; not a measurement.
{"material": "Fd-3m Si(111) on R-3m RbTmO₂(10-14)", "family": "junctions of semiconductors and insulators", "design": {"substrate": "RbTmO2", "film": "Si", "fit": 1}, "method": "One abrupt interface between two stoichiometric slabs in vacuum, at 0 K, with the film strained to the substrate. Indices are on the axes of each space group's standard setting. Each crystal was relaxed beforehand in r²SCAN+rVV10 in VASP. The learned potential PET-MAD ranked its faces and endings, and with D3 chose the arrangement, and but for magnetic metals and some other magnets set the film's thinning and inner displacements and each slab's far face, which DFT holds as they are. r²SCAN+rVV10 in our DFT code (PAW, 480 eV, dipole correction) relaxed up to 6 Å on each side of the interface, and the same atoms of each slab alone, for up to three pairs of endings. The values are those of the pair with the highest work of separation less the cost of its two cuts, which is the potential's less what the bare slabs gain in DFT. A bare slab of diamond, Si, Ge or SiC is then run again, as a single point, from parallel and opposed spins on its atoms that lack a fourth neighbour. If that lowers it by over 0.02 J/m², the joined cell is run from the same start. A cell that spin lowers by over 0.005 J/m², and leaves with a force of over 0.3 eV/Å, is relaxed again with it, and each cell's lowest state counts. That is done for the first pair of endings, and for any other that trails it by less than the first's bare slabs gain plus 0.15 J/m², and their ranking then counts each joined cell's gain too. Band edges are those of the unstrained bulk crystals in HSE06, plus any spin–orbit shift, lined up by the atoms' potentials in each slab's middle, and followed to the interface along any field there. The spin–orbit shifts of RbTmO₂ are from r²SCAN in VASP.", "check_against_measurements": {"summary": "The valence offsets were compared with published measurements on 103 pairs, whatever face was measured, and the conduction offsets on 40, many of them derived from measured gaps. They were 0.91 and 0.93 eV off (root mean square). Half of the valence offsets were within 0.38 eV, but 19 missed by over 1 eV, and the worst by 3.9 eV. Sorted afterwards, those with a face that is said to be made neutral by a partly filled plane, or with a warning of a field, did no better than predicting no change, and those with a gap of over 6 eV were about 1.2 eV off. The work and the dipole are unchecked. About a fifth of the library was added after this comparison: most of its magnets, ordered alloys and semimetals, every crystal of over 24 atoms, and those with Pr, Nd or a noble gas.", "properties": {"valence offset": {"bar": "missed, with a mean error in a change of 0.92 eV, against a bar of 0.35 and 1.76 for predicting no change", "least_change_taken_as_resolved": "0.95 eV"}, "conduction offset": {"bar": "missed, with a mean error in a change of 0.70 eV, against a bar of 0.35 and 1.42 for predicting no change", "least_change_taken_as_resolved": "0.95 eV"}}}, "known_limit": "Where our DFT code holds a lanthanide's 4f shell in the core, it uses pslibrary's PAW files with an added f projector. That projector was set by agreement with VASP, so a repeat in VASP isn't wholly independent. Our DFT code often warns that a k-mesh, which is shifted off Γ, lacks the crystal's symmetry. For 107 bulk crystals with that warning, the HSE06 gaps were within 0.1 eV of VASP's. Its effect on the slabs is untested.", "warnings": ["The 4f electrons of Tm are held in the core, as for a trivalent atom, by pslibrary's PAW files with an added f projector that was set by agreement with VASP.", "Nothing tests how far the two crystals would react in time, or whether this interface could be grown. Other faces, endings or oxygen contents can give very different values."], "caution": "Some of these results are doubtful; see the notes after them.", "substrate": {"formula": "RbTmO2", "space_group": "R-3m", "lattice_lengths_A": null, "face": "(10-14)", "cells_in_the_ending": 1, "outer_planes_before_relaxing": "RbTmO, O at 0.5 Å, RbTmO at 2.7 Å", "on_the_relaxed_bare_face": "each element's outermost atom lies at a depth of 0.0 Å for Rb, 0.3 Å for O and 0.5 Å for Tm", "hse06_gap_eV": 5.12, "r2scan_rvv10_gap_without_spin_orbit_coupling_eV": 4.12, "spin_orbit_coupling_included": true, "bare_ionisation_energy_eV": 4.71, "bare_electron_affinity_eV": -0.4}, "film": {"formula": "Si", "space_group": "Fd-3m", "lattice_lengths_A": [5.431, 5.431, 5.431], "face": "(111)", "cells_in_the_ending": 1, "outer_planes_before_relaxing": "Si, Si at 0.8 Å", "note": "The lattice lengths are the unstrained crystal's, and the bare levels the strained film's.", "hse06_gap_eV": 1.12, "r2scan_rvv10_gap_without_spin_orbit_coupling_eV": 0.72, "spin_orbit_coupling_included": false, "bare_ionisation_energy_eV": 5.18, "bare_electron_affinity_eV": 4.07}, "fit": null, "values": {"valence_offset_eV": 2.39, "conduction_offset_eV": -1.61, "work_of_separation_J_per_m2": 1.19, "shortest_distance_across_A": 1.68, "interface_dipole_eV": 2.86, "alignment": "straddling (type I), with the lower conduction edge in Si and the higher valence edge in Si"}, "standard_errors": {}, "definitions": {"valence_offset_eV": "The film's valence edge less the substrate's.", "conduction_offset_eV": "The film's conduction edge less the substrate's.", "work_of_separation_J_per_m2": "The energy to part the interface into two relaxed slabs, with the film still strained.", "shortest_distance_across_A": "The shortest distance between an atom of the substrate and one of the film.", "interface_dipole_eV": "How far joining raises the film's levels against the substrate's, from where a common vacuum level puts them."}, "search": ["the learned potential PET-MAD, with D3's dispersion, relaxed 32 placings, and has a work of separation of 1.22 J/m² for this one", "RbTmO₂ ends, before relaxing and in one cell of its face, in RbTmO, O at 0.5 Å, RbTmO at 2.7 Å", "Si ends, before relaxing and in one cell of its face, in Si, Si at 0.8 Å", "the far face of Si, away from the interface, is capped with hydrogen, which the count of atoms includes", "the potential has no spin, and was given Y in place of Tm"], "other_endings": [], "bonding": "shortest distance across 1.68 Å (Si–O, the film's atom first); contacts within 1.17 times their covalent radii and 0.7 Å of both atoms' shortest: Si–O 1.9 per nm² at 1.68 Å, Si–Tm 3.9 per nm² at 3.25–3.30 Å, Si–Rb 11.7 per nm² at 3.41–3.62 Å", "structure": {"cell_A": [[6.807, 0.0, 0.0], [0.0, 7.562, 0.0], [0.0, 0.0, 60.48]], "symbols": "O Rb Tm O O Rb Tm O O Rb Tm O O Rb Tm O O Rb Tm O O Rb Tm O O Rb Tm O O Rb Tm O O Rb Tm O O Rb Tm O O Rb Tm O O Rb Tm O O Rb Tm O O Rb Tm O O Rb Tm O O Rb Tm O Si Si Si Si Si Si Si Si Si Si Si Si Si Si Si Si H Si Si Si Si Si Si Si Si Si Si Si Si Si Si Si Si H Si Si Si Si Si Si Si Si Si Si Si Si Si Si Si Si H Si Si Si Si Si Si Si Si Si Si Si Si Si Si Si Si H", "substrate_atoms": 64, "positions_from_the_learned_potential_A": [[6.8, 6.62, 7.83], [1.71, 4.29, 7.52], [1.7, 0.46, 8.11], [3.4, 2.03, 8.22], [1.7, 0.63, 10.29], [0.0, 5.85, 10.5], [6.81, 2.18, 10.5], [1.7, 3.64, 10.79], [0.0, 2.21, 12.85], [1.7, 7.46, 13.11], [1.7, 3.68, 13.11], [3.4, 5.15, 13.37], [1.7, 3.75, 15.37], [0.0, 1.43, 15.63], [0.0, 5.22, 15.63], [1.7, 6.69, 15.88], [0.0, 5.28, 17.89], [1.7, 2.97, 18.15], [1.7, 6.75, 18.15], [3.4, 0.66, 18.4], [1.7, 6.81, 20.41], [0.0, 4.5, 20.66], [0.0, 0.72, 20.66], [1.7, 2.19, 20.92], [0.01, 0.76, 22.99], [1.7, 6.12, 23.37], [1.7, 2.25, 23.28], [3.39, 3.77, 23.59], [1.7, 2.38, 25.52], [6.78, 0.08, 26.16], [6.71, 3.71, 25.86], [1.7, 5.07, 26.95], [3.4, 6.62, 7.83], [5.11, 4.29, 7.52], [5.1, 0.46, 8.11], [6.81, 2.03, 8.22], [5.1, 0.63, 10.29], [3.41, 5.85, 10.5], [3.4, 2.18, 10.5], [5.1, 3.64, 10.79], [3.4, 2.21, 12.85], [5.1, 7.46, 13.11], [5.1, 3.68, 13.11], [6.81, 5.15, 13.37], [5.1, 3.75, 15.37], [3.4, 1.43, 15.63], [3.4, 5.22, 15.63], [5.1, 6.69, 15.88], [3.4, 5.28, 17.89], [5.1, 2.97, 18.15], [5.1, 6.75, 18.15], [6.81, 0.66, 18.4], [5.1, 6.81, 20.41], [3.4, 4.5, 20.66], [3.4, 0.72, 20.66], [5.1, 2.19, 20.92], [3.4, 0.76, 22.98], [5.1, 6.06, 23.27], [5.1, 2.23, 23.23], [0.02, 3.78, 23.59], [5.11, 2.24, 25.47], [3.41, 0.04, 26.24], [3.5, 3.7, 25.87], [5.1, 5.21, 25.79], [2.67, 7.06, 51.47], [3.83, 1.39, 50.72], [3.83, 1.39, 48.37], [4.99, 7.06, 47.6], [4.99, 7.06, 45.25], [2.75, 7.06, 44.47], [2.73, 7.06, 42.12], [3.88, 1.39, 41.34], [3.86, 1.38, 38.98], [5.02, 7.06, 38.21], [4.99, 7.06, 35.85], [2.75, 7.06, 35.07], [2.76, 7.05, 32.73], [3.92, 1.4, 31.99], [3.95, 1.45, 29.65], [5.1, 7.07, 29.15], [2.67, 7.06, 52.96], [2.67, 3.28, 51.47], [3.83, 5.17, 50.72], [3.83, 5.17, 48.37], [4.99, 3.28, 47.6], [4.99, 3.28, 45.25], [2.75, 3.28, 44.47], [2.73, 3.28, 42.12], [3.88, 5.17, 41.34], [3.86, 5.17, 38.98], [5.02, 3.28, 38.21], [4.99, 3.28, 35.85], [2.75, 3.28, 35.07], [2.73, 3.28, 32.73], [3.88, 5.15, 31.93], [3.92, 5.13, 29.56], [5.07, 3.27, 28.69], [2.67, 3.28, 52.96], [6.08, 1.39, 51.47], [0.43, 3.28, 50.72], [0.43, 3.28, 48.37], [1.59, 1.39, 47.6], [1.59, 1.38, 45.25], [6.15, 1.39, 44.47], [6.13, 1.38, 42.12], [0.48, 3.28, 41.34], [0.46, 3.28, 38.98], [1.61, 1.39, 38.21], [1.59, 1.38, 35.85], [6.15, 1.39, 35.07], [6.17, 1.38, 32.7], [0.5, 3.3, 31.92], [0.49, 3.29, 29.55], [1.71, 1.41, 28.94], [6.07, 1.39, 52.96], [6.08, 5.17, 51.47], [0.43, 7.06, 50.72], [0.43, 7.06, 48.37], [1.59, 5.17, 47.6], [1.59, 5.17, 45.25], [6.15, 5.17, 44.47], [6.13, 5.17, 42.12], [0.48, 7.06, 41.34], [0.46, 7.06, 38.98], [1.61, 5.17, 38.21], [1.59, 5.17, 35.85], [6.15, 5.17, 35.07], [6.13, 5.16, 32.71], [0.53, 7.03, 31.95], [0.58, 7.04, 29.59], [1.69, 5.14, 28.63], [6.07, 5.17, 52.96]], "relaxed_positions_A": [[6.8, 6.62, 7.83], [1.71, 4.29, 7.52], [1.7, 0.46, 8.11], [3.4, 2.03, 8.22], [1.7, 0.63, 10.29], [0.0, 5.85, 10.5], [6.81, 2.18, 10.5], [1.7, 3.64, 10.79], [0.0, 2.21, 12.85], [1.7, 7.46, 13.11], [1.7, 3.68, 13.11], [3.4, 5.15, 13.37], [1.7, 3.75, 15.37], [0.0, 1.43, 15.63], [0.0, 5.22, 15.63], [1.7, 6.69, 15.88], [0.0, 5.28, 17.89], [1.7, 2.97, 18.15], [1.7, 6.75, 18.15], [3.4, 0.66, 18.4], [1.7, 6.81, 20.41], [0.0, 4.5, 20.66], [0.0, 0.72, 20.66], [1.7, 2.19, 20.92], [0.01, 0.79, 22.93], [1.71, 6.13, 23.28], [1.71, 2.25, 23.21], [3.4, 3.73, 23.51], [1.7, 2.38, 25.39], [6.76, 0.08, 26.07], [6.71, 3.68, 25.69], [1.69, 4.98, 26.78], [3.4, 6.62, 7.83], [5.11, 4.29, 7.52], [5.1, 0.46, 8.11], [6.81, 2.03, 8.22], [5.1, 0.63, 10.29], [3.41, 5.85, 10.5], [3.4, 2.18, 10.5], [5.1, 3.64, 10.79], [3.4, 2.21, 12.85], [5.1, 7.46, 13.11], [5.1, 3.68, 13.11], [6.81, 5.15, 13.37], [5.1, 3.75, 15.37], [3.4, 1.43, 15.63], [3.4, 5.22, 15.63], [5.1, 6.69, 15.88], [3.4, 5.28, 17.89], [5.1, 2.97, 18.15], [5.1, 6.75, 18.15], [6.81, 0.66, 18.4], [5.1, 6.81, 20.41], [3.4, 4.5, 20.66], [3.4, 0.72, 20.66], [5.1, 2.19, 20.92], [3.4, 0.79, 22.92], [5.1, 6.07, 23.22], [5.11, 2.22, 23.16], [0.01, 3.74, 23.51], [5.11, 2.25, 25.35], [3.42, 0.05, 26.14], [3.51, 3.67, 25.71], [5.11, 5.15, 25.72], [2.67, 6.99, 51.33], [3.83, 1.32, 50.58], [3.83, 1.32, 48.23], [4.99, 6.99, 47.46], [4.99, 6.99, 45.11], [2.74, 6.99, 44.33], [2.72, 6.99, 41.98], [3.88, 1.31, 41.2], [3.86, 1.31, 38.84], [5.01, 6.99, 38.07], [4.99, 6.99, 35.71], [2.74, 6.99, 34.93], [2.74, 6.97, 32.58], [3.91, 1.3, 31.83], [3.92, 1.4, 29.46], [5.08, 6.98, 29.17], [2.66, 6.99, 52.82], [2.67, 3.21, 51.33], [3.83, 5.1, 50.58], [3.83, 5.1, 48.23], [4.99, 3.21, 47.46], [4.99, 3.2, 45.11], [2.74, 3.2, 44.33], [2.72, 3.2, 41.98], [3.88, 5.09, 41.2], [3.86, 5.09, 38.84], [5.01, 3.2, 38.07], [4.99, 3.2, 35.71], [2.74, 3.2, 34.93], [2.73, 3.2, 32.58], [3.88, 5.09, 31.78], [3.89, 5.02, 29.4], [5.08, 3.21, 28.52], [2.66, 3.21, 52.82], [6.07, 1.32, 51.33], [0.43, 3.21, 50.58], [0.42, 3.21, 48.23], [1.58, 1.32, 47.46], [1.59, 1.31, 45.11], [6.15, 1.31, 44.33], [6.12, 1.31, 41.98], [0.47, 3.2, 41.2], [0.45, 3.2, 38.84], [1.61, 1.31, 38.07], [1.59, 1.31, 35.71], [6.15, 1.31, 34.93], [6.16, 1.33, 32.56], [0.5, 3.24, 31.78], [0.47, 3.24, 29.42], [1.69, 1.37, 28.76], [6.07, 1.32, 52.82], [6.07, 5.1, 51.33], [0.43, 6.99, 50.58], [0.42, 6.99, 48.23], [1.58, 5.1, 47.46], [1.59, 5.09, 45.11], [6.15, 5.09, 44.33], [6.12, 5.09, 41.98], [0.47, 6.99, 41.2], [0.45, 6.99, 38.84], [1.61, 5.09, 38.07], [1.59, 5.09, 35.71], [6.15, 5.09, 34.93], [6.12, 5.1, 32.58], [0.49, 6.97, 31.81], [0.6, 6.98, 29.42], [1.67, 5.06, 28.46], [6.07, 5.1, 52.82]], "largest_force_eV_per_A": 0.298}, "spins_of_the_dangling_bonds": ["from a start with opposed spins, and in our DFT code's spheres, the 4 atoms with dangling bonds on Si's joining face keep 0.23 µB, of both signs, when it's bare, and 0.00 to 0.17 µB, of both signs, in the joined cell", "spin on the dangling bonds of its joining face lowers Si's bare slab by 0.21 J/m², once it's relaxed again", "starting the dangling bonds with spin lowers the joined cell by 0.02 J/m²"], "notes_on_the_results": {"warnings": ["Alone, the slab of Si isn't fully reconstructed, and only its spins keep states out of the depths of its gap. Its bare levels, the dipole and the work may therefore be far from a real surface's, and so may the line-up where the crystals hardly bond.", "The dangling bonds' spins were started only in the collinear ways that the method names, on structures that were found without them. r²SCAN often favours magnetism too much, and the real face may have none."], "why_null": "Values of lattice_lengths_A and fit that aren't known to be sound are left out."}, "run_times": ["structure search with the learned potential PET-MAD and D3 (132 atoms): 219 s on 16 vCPUs (AMD EPYC).", "r²SCAN+rVV10 potentials and edges of a bulk crystal in our DFT code, 2 runs (2 to 4 atoms): 5 s each on 16 vCPUs (AMD EPYC, Intel Xeon).", "HSE06 band edges of a bulk crystal in our DFT code (4 atoms): 40 s on 16 vCPUs (AMD EPYC).", "HSE06 band edges of a bulk crystal in our DFT code (2 atoms): 6 s on 16 vCPUs (Intel Xeon).", "r²SCAN+rVV10 relaxation of a slab in our DFT code, 3 runs (64 to 132 atoms): 33 to 598 s each on 16 vCPUs (AMD EPYC).", "r²SCAN+rVV10 single point of a slab in our DFT code, 3 runs (64 to 132 atoms): 52 to 214 s each on 16 vCPUs (AMD EPYC, Intel Xeon).", "r²SCAN+rVV10 single point of a slab, from further starts of its spins, in our DFT code, 4 runs (68 to 132 atoms): 58 to 517 s each on 16 vCPUs (AMD EPYC, Intel Xeon).", "r²SCAN+rVV10 relaxation of a slab, from further starts of its spins, in our DFT code (68 atoms): 79 s on 16 vCPUs (AMD EPYC).", "HSE06 band edges of RbTmO₂, at listed points and over the zone, in our DFT code (4 atoms): 12 s on 16 vCPUs (AMD EPYC).", "HSE06 band edges of Si, at listed points and over the zone, in our DFT code (2 atoms): 7 s on 16 vCPUs (AMD EPYC)."]}